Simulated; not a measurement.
{"title": "Diffusion of B through Mo, as an interstitial", "series": ["B in elemental metals, between the sites", "Light impurities in Mo, between the sites"], "method": "Plane-wave PAW DFT in VASP 6.6.1, in a neutral periodic cell of the ideal crystal, of fixed size, with no spin–orbit coupling. The supercells have no spin, though PBEsol tested the guest's main structures for a moment. The learned potentials PET-OMat-S 1.0 and PET-MAD-S 1.6 proposed structures and shaped the optimiser's steps, and give none of the values. r²SCAN relaxed them with quicker settings: a coarse 2×2×2 k-mesh, a smearing of 0.2 eV, a cutoff of 400 eV, and softer PAW datasets, some with fewer semicore shells. Those also gave the guest's force constants, by central differences with the host held still. Its final energies are single points at 500 eV, with the recommended or harder datasets, on a 5×5×5 mesh in the coarse mesh's density (Harris's energy), extrapolated from a smearing of 0.1 eV to none. For those each structure was given any symmetry that it had within 0.1 Å, and stretched to those datasets' lattice, which was relaxed at 800 eV. r²SCAN+rVV10, PBEsol and RPBE gave single points at those structures on the coarse mesh, stretched to each one's own lattice (for r²SCAN+rVV10 only to first order, by the pressure), and take r²SCAN's correction for the mesh and its force constants. Each relaxed its own gases and elements.", "search": "Between them the potentials found 4 forms and tried 30 paths. r²SCAN's runs on those that could matter numbered 5 for single points, 1 for relaxations and 1 for searches for saddles. Each new saddle that converged was followed down to its ends. Twenty random cases were searched again, harder and from another seed but with the same potentials. They gave no path that was over 0.02 eV (1%) lower. The guest may push out a host atom that stays near, but the crystal has no other defect. In a real film, grain boundaries are often much faster than the lattice.", "definitions": "A migration barrier is the highest saddle of the lowest path found on which the guest can travel without end in those directions, over its lowest form. Directions are on the conventional cell's three axes. The diffusivity is a lone interstitial's, from harmonic transition-state theory for each hop found, summed over the crystal's network of them. It counts only the guest's own vibrations, and leaves out the host's, tunnelling, recrossing, expansion, melting and changes of phase. The theory fails where a barrier is under a few kT, and an error of 0.1 eV is 0.75 decades at 400 °C. The activation energy and D₀ are those of the tangent to ln D against 1/kT. The permeability is the interstitials' steady flux times a film's thickness, with 1 bar of each named gas on one side and no guest on the other. It assumes a dilute solution, surfaces in equilibrium with the gases, and that no compound of the guest forms, so under a reactive gas it's only a coefficient, to be scaled down to the guest's real activity. A relaxation volume is the defect's swelling of the crystal at a fixed shape: the rise in the cell's pressure times its volume, over the bulk modulus for an even scaling of the perfect crystal. A free crystal's can differ much where the crystal is anisotropic or its atoms shift under pressure, and a small one even in sign. The strain energy is roughly what the even swelling would release, and hasn't been taken off.", "known_errors": "The main method was set against measurements of B, C, N or O in metals, few of which are the metals of chips: 17 activation energies were off by 11% on average (0.16 eV, at worst 0.59, and 8 too high), and their changes between hosts by 43%, with the right sign in 26 of the 27 large ones; 14 diffusivities were off by 1.3 decades on average (at worst 2.8, and 2 too high). That missed our marks for the diffusivities. Any other quantity here is unchecked. In tests, a still finer mesh moved barriers by up to 0.04 eV (3%) in eight cases, harder datasets at 600 eV by up to 0.01 eV (1%) in six, and a self-consistent density by as much in five. The fine mesh's own correction can be 0.2 eV (about 10%), so the path that the coarse one chose may not be quite the lowest. The cell's size wasn't tested. Relaxation volumes come from the coarse mesh, and were up to 12% off for five interstitials, and probably about 20% for copper's vacancy, though one doubtful test gave 50%. A hop that seemed to lie well under the highest had only one single point, which can miss its top.", "host": {"name": "Mo", "structure": "body-centred cubic", "space_group": "Im-3m (229)", "r²SCAN lattice constants, Å": [3.156, 3.156, 3.156], "r²SCAN bulk modulus, under a uniform stretch with no relaxation, GPa": 270, "supercell": "108 sites, about 13 Å or more from their images"}, "traps": "In r²SCAN, a vacancy binds this guest by 2.67 eV. Such traps lower the effective diffusivity, but not the steady permeation by interstitials.", "values": {"migration barrier in all three dimensions, eV": {"static": {"r²SCAN": 1.28, "r²SCAN+rVV10": 1.29, "PBEsol": 1.24, "RPBE": 1.2}, "with zero-point energies": {"r²SCAN": 1.24, "r²SCAN+rVV10": 1.25, "PBEsol": 1.2, "RPBE": 1.16}}, "agreement": "r²SCAN, r²SCAN+rVV10, PBEsol and RPBE put the lowest static barrier from 1.20 to 1.29 eV, a spread of 7% of r²SCAN's value.", "diffusivity": {"log₁₀ D, with D in m²/s": {"100 °C": {"r²SCAN": -23.7, "r²SCAN+rVV10": -23.8, "PBEsol": -23.1, "RPBE": -22.6}, "400 °C": {"r²SCAN": -16.1, "r²SCAN+rVV10": -16.1, "PBEsol": -15.8, "RPBE": -15.5}, "800 °C": {"r²SCAN": -12.5, "r²SCAN+rVV10": -12.6, "PBEsol": -12.3, "RPBE": -12.2}}, "activation energy at 400 °C, eV": {"r²SCAN": 1.27, "r²SCAN+rVV10": 1.28, "PBEsol": 1.23, "RPBE": 1.19}, "log₁₀ D₀ at 400 °C, with D₀ in m²/s": {"r²SCAN": -6.6, "r²SCAN+rVV10": -6.6, "PBEsol": -6.6, "RPBE": -6.6}}, "log₁₀ of the permeability, in atoms m⁻¹ s⁻¹": {"under B₂H₆ and H₂": {"100 °C": {"r²SCAN": -11.7, "r²SCAN+rVV10": -11.2, "PBEsol": -9.7, "RPBE": -8.6}, "400 °C": {"r²SCAN": 5.9, "r²SCAN+rVV10": 6.1, "PBEsol": 7.0, "RPBE": 7.6}, "800 °C": {"r²SCAN": 14.1, "r²SCAN+rVV10": 14.3, "PBEsol": 14.8, "RPBE": 15.2}}}}, "the lowest form, in r²SCAN": {"form": "The guest lies 1.58 Å from the nearest site, which is one of Mo.", "guest's nearest atoms' distances, Å": {"Mo": [1.99, 1.99, 2.2, 2.2, 2.2, 2.2]}, "guest's Bader charge, e": -1.01, "guest's Bader volume, Å³": 8.5, "quanta of the guest's vibrations, meV": [71, 71, 114], "relaxation volume, Å³": 9.5, "strain energy of the fixed cell, eV": 0.04, "atoms around the guest (x y z from it, Å)": "Mo 0.00 0.00 -1.99; Mo 0.00 0.00 1.99; Mo 1.56 -1.56 0.00; Mo -1.56 1.56 0.00; Mo -1.56 -1.56 0.00; Mo 1.56 1.56 0.00; Mo 0.00 3.15 1.60; Mo 3.15 0.00 1.60"}, "the highest saddle for travel in all three dimensions, in r²SCAN": {"on a hop in which": "the guest moves 1.58 Å", "form": "The guest lies 1.76 Å from the nearest site, which is one of Mo.", "guest's nearest atoms' distances, Å": {"Mo": [2.05, 2.05, 2.05, 2.05]}, "guest's Bader charge, e": -0.82, "guest's Bader volume, Å³": 8.8, "quanta of the guest's vibrations across the path, meV": [88, 88], "relaxation volume, Å³": 10.1, "strain energy of the fixed cell, eV": 0.05, "atoms around the guest (x y z from it, Å)": "Mo 0.82 0.00 -1.88; Mo -0.82 1.88 0.00; Mo 0.82 0.00 1.88; Mo -0.82 -1.88 0.00; Mo 2.29 -1.55 0.00; Mo -2.29 0.00 -1.55; Mo -2.29 0.00 1.55; Mo 2.29 1.55 0.00"}, "path": {"about": "These hops can be repeated without end, with any steps between forms that differ by under 0.35 Å, which are taken to have no barrier and aren't listed. Energies here are r²SCAN's with the quicker settings, which can be 0.1 eV or more off, over form A, which is the lowest. A form with no energy wasn't fully relaxed in DFT, and its shape may be a learned potential's.", "forms": {"A": {"energy, eV": 0.0, "form": "The guest lies 1.58 Å from the nearest site, which is one of Mo.", "guest's nearest atoms' distances, Å": {"Mo": [1.99, 1.99, 2.2, 2.2, 2.2, 2.2]}}}, "hops": [{"from": "A", "to": "A", "in which": "the guest moves 1.58 Å", "top, eV": 1.38}]}, "run_times": ["a perfect crystal, relaxed in r²SCAN in VASP, 4 runs (1 to 12 atoms): 62 to 417 s each on 32 vCPUs (AMD EPYC, Intel Xeon).", "a perfect crystal, relaxed in PBEsol in VASP, 3 runs (1 to 12 atoms): 40 to 209 s each on 32 vCPUs (AMD EPYC, Intel Xeon).", "a perfect crystal, relaxed in RPBE in VASP, 3 runs (1 to 12 atoms): 36 to 324 s each on 32 vCPUs (AMD EPYC).", "a perfect crystal, relaxed in r²SCAN+rVV10 in VASP, 3 runs (1 to 12 atoms): 50 to 400 s each on 32 vCPUs (AMD EPYC, Intel Xeon).", "a reference gas, relaxed in r²SCAN in VASP, with its vibrations, 2 runs (2 to 8 atoms): 197 to 926 s each on 16 vCPUs (AMD EPYC).", "a reference gas, relaxed in PBEsol in VASP, with its vibrations, 2 runs (2 to 8 atoms): 195 to 347 s each on 16 vCPUs (AMD EPYC).", "a reference gas, relaxed in RPBE in VASP, with its vibrations, 2 runs (2 to 8 atoms): 90 to 338 s each on 16 vCPUs (AMD EPYC).", "a reference gas, relaxed in r²SCAN+rVV10 in VASP, with its vibrations, 2 runs (2 to 8 atoms): 550 to 2,376 s each on 16 vCPUs (AMD EPYC).", "single points in r²SCAN and r²SCAN+rVV10 in VASP, with Bader charges by critic2, and r²SCAN's levels on the fine mesh, 3 runs (108 to 109 atoms): 5,553 to 8,384 s each on 32 vCPUs (AMD EPYC, Intel Xeon).", "a PBEsol single point in VASP, on the coarse mesh, 3 runs (108 to 109 atoms): 889 to 1,528 s each on 16 vCPUs (AMD EPYC, Intel Xeon).", "a RPBE single point in VASP, on the coarse mesh, 3 runs (108 to 109 atoms): 1,213 to 1,715 s each on 16 vCPUs (AMD EPYC, Intel Xeon).", "a search for forms and paths with the learned potential PET-OMat-S 1.0, which only proposes structures (109 atoms): 231 s on 8 vCPUs (Intel Xeon).", "a search for forms and paths with the learned potential PET-MAD-S 1.6, which only proposes structures (109 atoms): 376 s on 8 vCPUs (AMD EPYC).", "the choice of the next runs, with any further paths from the learned potential PET-OMat-S 1.0, 3 runs: 2 s each on 4 vCPUs (AMD EPYC, Intel Xeon).", "a r²SCAN single point in VASP, to screen a proposed structure, 5 runs (109 atoms): 1,268 to 2,061 s each on 16 vCPUs (AMD EPYC).", "a r²SCAN relaxation in VASP, with the guest's force constants (109 atoms): 4,716 s on 32 vCPUs (AMD EPYC).", "a r²SCAN search for a saddle in VASP, with the guest's force constants and a descent to its ends (109 atoms): 8,014 s on 32 vCPUs (AMD EPYC).", "PBEsol single points in VASP, with and without spin, 2 runs (109 atoms): 3,253 to 4,362 s each on 16 vCPUs (AMD EPYC)."]}